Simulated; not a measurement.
{"formula": "CaGa2P2", "space_group": "R-3m", "property": "Bader charges", "method": {"name": "r²SCAN, with Bader's analysis of the density", "program": "our DFT code", "known_error": "In our tests on over 100 crystals, our DFT code's and VASP's mean charges of an element differed by 0.01 e in the median, and by about 0.3 e at most, in perchlorates, where our DFT code's match a calculation with all the electrons."}, "notes": ["A Bader charge is not an oxidation state: in a salt it's usually smaller, and in an alloy it also counts how the atoms share the space.", "Our own script averages the atoms' charges, and gives any maximum of the density on a bond between two like atoms of a non-metal or metalloid to those atoms."], "caution": "The crystal's structure or ground state is in some doubt; see the notes after the results.", "structure": {"cell": {"a": 3.849, "c": 24.508}, "sites": [["Ca", "3a", 0, 0, 0], ["Ga", "6c", 0, 0, 0.4503], ["P", "6c", 0, 0, 0.2563]], "relaxed_in": "r²SCAN", "starting_structure": "a guess, made by putting other elements into another crystal's structure, and relaxing or resizing it with learned potentials"}, "values": {"mean_charges_e": {"Ca": 1.43, "Ga": 0.63, "P": -1.35}, "mean_basin_volumes_Å3": {"Ca": 13.5, "Ga": 17.4, "P": 28.3}}, "ground_state": {"method": "r²SCAN", "program": "our DFT code", "energy_above_hull_meV_per_atom": 0, "magnetic_order": "none"}, "notes_on_the_results": {"notes": ["The remaining notes are on the crystal's structure and ground state.", "In r²SCAN, a gap as narrow as this crystal's is often half the real one, or less."]}, "run_times": {"this_property": ["Our DFT code, r²SCAN single point with Bader charges (5 atoms, 432 k-points): 7 s on 4 vCPUs (AMD EPYC)."]}}